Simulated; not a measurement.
{"series": "On the (10-14) face of a dichloride of the CdCl₂ type, a metal atom takes 2 NH₃", "what_changes": "the compound", "about": "These values are gathered from the members' own records, and the series may have further members that aren't given here. A pair of members is compared in the methods that have both. The methods disagree on it if two put it in opposite orders, each by more than any stated margin, and it's otherwise too close to tell if one is within that margin. Signs are counted likewise. A percentage is null where the mean size is within the margin. Agreement between methods doesn't show that they're right.", "quantities": [{"quantity": "the energy to take up the last ligand, in eV", "methods_and_checks": ["A model of a step in thermal atomic layer etching. Materials and reagents are varied systematically, so this pair needn't be a known or workable etch. Each value is the energy of its equation's right side less the left, so a large positive one is a very unfavourable step. What isn't in square brackets is a gas. Each gas is the one written molecule, though some would condense or form dimers, as those of Al and Ga do strongly. Plane-wave PAW DFT, with no zero-point terms. Learned potentials proposed the structures, r²SCAN+rVV10 converged them, and any other method is a single point on those. RPBE has no dispersion term, so can put a state that dispersion binds, as it does a large adsorbed molecule, far too high. This sort of step hasn't been checked against measurements on surfaces. With two or more ligands on the atom, one search alone can miss a far lower form. "], "members": [{"member": "CoCl₂", "note": "[Co with 1 NH₃] + NH₃ → [Co with 2 NH₃]. With 2 NH₃, a form with a ligand on a neighbouring atom may lie lower. With 2 NH₃, 1 of the surface's own Cl has gone to a new site, and that state's energy includes this, on which the methods can differ much. HSE06-D3(BJ) is less sure here.", "r²SCAN+rVV10": -0.79, "HSE06-D3(BJ)": -0.73, "rev-vdW-DF2": -0.74, "RPBE": -0.34, "ωB97M-V": -0.74}, {"member": "FeCl₂", "note": "[Fe with 1 NH₃] + NH₃ → [Fe with 2 NH₃]. With 2 NH₃, a form with a ligand on a neighbouring atom may lie lower. With 2 NH₃, 1 of the surface's own Cl has gone to a new site, and that state's energy includes this, on which the methods can differ much. HSE06-D3(BJ), RPBE and rev-vdW-DF2 are less sure here. Its own record lists a doubt.", "r²SCAN+rVV10": -0.8, "HSE06-D3(BJ)": -0.71, "rev-vdW-DF2": -0.77, "RPBE": -0.3}, {"member": "MgCl₂", "note": "[Mg with 1 NH₃] + NH₃ → [Mg with 2 NH₃]. With 2 NH₃, 1 of the surface's own Cl has gone to a new site, and that state's energy includes this, on which the methods can differ much.", "r²SCAN+rVV10": -0.74, "HSE06-D3(BJ)": -0.73, "rev-vdW-DF2": -0.66, "RPBE": -0.26, "ωB97M-V": -0.71}, {"member": "MnCl₂", "note": "[Mn with 1 NH₃] + NH₃ → [Mn with 2 NH₃]. With 2 NH₃, 1 of the surface's own Cl has gone to a new site, and that state's energy includes this, on which the methods can differ much.", "r²SCAN+rVV10": -0.76, "HSE06-D3(BJ)": -0.72, "rev-vdW-DF2": -0.71, "RPBE": -0.32, "ωB97M-V": -0.71}, {"member": "NiCl₂", "note": "[Ni with 1 NH₃] + NH₃ → [Ni with 2 NH₃]. With 2 NH₃, a form with a ligand on a neighbouring atom may lie lower. With 2 NH₃, 1 of the surface's own Cl has gone to a new site, and that state's energy includes this, on which the methods can differ much.", "r²SCAN+rVV10": -0.77, "HSE06-D3(BJ)": -0.72, "rev-vdW-DF2": -0.66, "RPBE": -0.21, "ωB97M-V": -0.72}], "agreement": {"margin": 0.03, "all methods but RPBE": {"on_each_member's_sign": {"agree": 5, "disagree": 0}, "on_each_pair's_order": {"agree": 0, "disagree": 0, "too_close_to_tell": 10}}, "all methods": {"on_each_member's_sign": {"agree": 5, "disagree": 0}, "on_each_pair's_order": {"agree": 0, "disagree": 0, "too_close_to_tell": 10}}, "HSE06-D3(BJ) against r²SCAN+rVV10": {"on_each_member's_sign": {"agree": 5, "disagree": 0}, "on_each_pair's_order": {"agree": 0, "disagree": 0, "too_close_to_tell": 10}, "mean_difference": 0.05, "mean_absolute_difference_as_percent_of_the_mean_size": 6.5, "mean_absolute_difference_in_changes_between_members_as_percent_of_their_mean_size": 120.0}, "rev-vdW-DF2 against r²SCAN+rVV10": {"on_each_member's_sign": {"agree": 5, "disagree": 0}, "on_each_pair's_order": {"agree": 3, "disagree": 0, "too_close_to_tell": 7}, "mean_difference": 0.064, "mean_absolute_difference_as_percent_of_the_mean_size": 8.3, "mean_absolute_difference_in_changes_between_members_as_percent_of_their_mean_size": 126.7}, "ωB97M-V against r²SCAN+rVV10": {"on_each_member's_sign": {"agree": 4, "disagree": 0}, "on_each_pair's_order": {"agree": 0, "disagree": 0, "too_close_to_tell": 6}, "mean_difference": 0.045, "mean_absolute_difference_as_percent_of_the_mean_size": 5.9, "mean_absolute_difference_in_changes_between_members_as_percent_of_their_mean_size": null}, "RPBE against r²SCAN+rVV10": {"on_each_member's_sign": {"agree": 5, "disagree": 0}, "on_each_pair's_order": {"agree": 2, "disagree": 0, "too_close_to_tell": 8}, "mean_difference": 0.486, "mean_absolute_difference_as_percent_of_the_mean_size": 63.0, "mean_absolute_difference_in_changes_between_members_as_percent_of_their_mean_size": 193.3}}}, {"quantity": "the energy for the atom to leave with its ligands, in eV", "methods_and_checks": ["A model of a step in thermal atomic layer etching. Materials and reagents are varied systematically, so this pair needn't be a known or workable etch. Each value is the energy of its equation's right side less the left, so a large positive one is a very unfavourable step. What isn't in square brackets is a gas. Each gas is the one written molecule, though some would condense or form dimers, as those of Al and Ga do strongly. Plane-wave PAW DFT, with no zero-point terms. Learned potentials proposed the structures, r²SCAN+rVV10 converged them, and any other method is a single point on those. RPBE has no dispersion term, so can put a state that dispersion binds, as it does a large adsorbed molecule, far too high. This sort of step hasn't been checked against measurements on surfaces. With two or more ligands on the atom, one search alone can miss a far lower form. "], "members": [{"member": "CoCl₂", "note": "[Co with 2 NH₃] → [vacancy] + CoCl₂(NH₃)₂. With 2 NH₃, a form with a ligand on a neighbouring atom may lie lower. With 2 NH₃, 1 of the surface's own Cl has gone to a new site, and that state's energy includes this, on which the methods can differ much. In r²SCAN+rVV10 another spin of CoCl₂(NH₃)₂ lies within 0.3 eV, which the other methods didn't calculate and may prefer. HSE06-D3(BJ) is less sure here.", "r²SCAN+rVV10": 2.44, "HSE06-D3(BJ)": 2.52, "rev-vdW-DF2": 1.85, "RPBE": 0.22, "ωB97M-V": 2.7}, {"member": "FeCl₂", "note": "[Fe with 2 NH₃] → [vacancy] + FeCl₂(NH₃)₂. With 2 NH₃, a form with a ligand on a neighbouring atom may lie lower. With 2 NH₃, 1 of the surface's own Cl has gone to a new site, and that state's energy includes this, on which the methods can differ much. HSE06-D3(BJ), RPBE and rev-vdW-DF2 are less sure here. Its own record lists a doubt.", "r²SCAN+rVV10": 2.12, "HSE06-D3(BJ)": 3.21, "rev-vdW-DF2": 1.3, "RPBE": -0.38}, {"member": "MgCl₂", "note": "[Mg with 2 NH₃] → [vacancy] + MgCl₂(NH₃)₂. With 2 NH₃, 1 of the surface's own Cl has gone to a new site, and that state's energy includes this, on which the methods can differ much.", "r²SCAN+rVV10": 2.83, "HSE06-D3(BJ)": 2.94, "rev-vdW-DF2": 2.56, "RPBE": 1.09, "ωB97M-V": 2.89}, {"member": "MnCl₂", "note": "[Mn with 2 NH₃] → [vacancy] + MnCl₂(NH₃)₂. With 2 NH₃, 1 of the surface's own Cl has gone to a new site, and that state's energy includes this, on which the methods can differ much.", "r²SCAN+rVV10": 2.62, "HSE06-D3(BJ)": 2.78, "rev-vdW-DF2": 2.18, "RPBE": 0.61, "ωB97M-V": 2.81}, {"member": "NiCl₂", "note": "[Ni with 2 NH₃] → [vacancy] + NiCl₂(NH₃)₂. With 2 NH₃, a form with a ligand on a neighbouring atom may lie lower. With 2 NH₃, 1 of the surface's own Cl has gone to a new site, and that state's energy includes this, on which the methods can differ much. In r²SCAN+rVV10 another spin of NiCl₂(NH₃)₂ lies within 0.3 eV, which the other methods didn't calculate and may prefer. The Ni ion's spin changes, on which methods differ much.", "r²SCAN+rVV10": 2.98, "HSE06-D3(BJ)": 2.95, "rev-vdW-DF2": 1.95, "RPBE": 0.46, "ωB97M-V": 3.12}], "agreement": {"margin": 0.03, "all methods but RPBE": {"on_each_member's_sign": {"agree": 5, "disagree": 0}, "on_each_pair's_order": {"agree": 4, "disagree": 6}}, "all methods": {"on_each_member's_sign": {"agree": 4, "disagree": 1}, "on_each_pair's_order": {"agree": 4, "disagree": 6}}, "HSE06-D3(BJ) against r²SCAN+rVV10": {"on_each_member's_sign": {"agree": 5, "disagree": 0}, "on_each_pair's_order": {"agree": 5, "disagree": 4, "too_close_to_tell": 1}, "mean_difference": 0.282, "mean_absolute_difference_as_percent_of_the_mean_size": 11.3, "mean_absolute_difference_in_changes_between_members_as_percent_of_their_mean_size": 110.0}, "rev-vdW-DF2 against r²SCAN+rVV10": {"on_each_member's_sign": {"agree": 5, "disagree": 0}, "on_each_pair's_order": {"agree": 8, "disagree": 2}, "mean_difference": -0.63, "mean_absolute_difference_as_percent_of_the_mean_size": 24.2, "mean_absolute_difference_in_changes_between_members_as_percent_of_their_mean_size": 90.0}, "ωB97M-V against r²SCAN+rVV10": {"on_each_member's_sign": {"agree": 4, "disagree": 0}, "on_each_pair's_order": {"agree": 6, "disagree": 0}, "mean_difference": 0.163, "mean_absolute_difference_as_percent_of_the_mean_size": 6.0, "mean_absolute_difference_in_changes_between_members_as_percent_of_their_mean_size": 35.5}, "RPBE against r²SCAN+rVV10": {"on_each_member's_sign": {"agree": 4, "disagree": 1}, "on_each_pair's_order": {"agree": 8, "disagree": 2}, "mean_difference": -2.2, "mean_absolute_difference_as_percent_of_the_mean_size": 84.6, "mean_absolute_difference_in_changes_between_members_as_percent_of_their_mean_size": 97.2}}}, {"quantity": "the energy of the whole removal from this site, in eV", "methods_and_checks": ["A model of a step in thermal atomic layer etching. Materials and reagents are varied systematically, so this pair needn't be a known or workable etch. Each value is the energy of its equation's right side less the left, so a large positive one is a very unfavourable step. What isn't in square brackets is a gas. Each gas is the one written molecule, though some would condense or form dimers, as those of Al and Ga do strongly. Plane-wave PAW DFT, with no zero-point terms. Learned potentials proposed the structures, r²SCAN+rVV10 converged them, and any other method is a single point on those. RPBE has no dispersion term, so can put a state that dispersion binds, as it does a large adsorbed molecule, far too high. This sort of step hasn't been checked against measurements on surfaces. With two or more ligands on the atom, one search alone can miss a far lower form. "], "members": [{"member": "CoCl₂", "note": "[surface] + 2 NH₃ → [vacancy] + CoCl₂(NH₃)₂. In r²SCAN+rVV10 another spin of CoCl₂(NH₃)₂ lies within 0.3 eV, which the other methods didn't calculate and may prefer. HSE06-D3(BJ) is less sure here.", "r²SCAN+rVV10": 0.5, "HSE06-D3(BJ)": 0.72, "rev-vdW-DF2": 0.08, "RPBE": -0.73, "ωB97M-V": 0.83}, {"member": "FeCl₂", "note": "[surface] + 2 NH₃ → [vacancy] + FeCl₂(NH₃)₂. HSE06-D3(BJ), RPBE and rev-vdW-DF2 are less sure here. Its own record lists a doubt.", "r²SCAN+rVV10": 0.23, "HSE06-D3(BJ)": 1.46, "rev-vdW-DF2": -0.42, "RPBE": -1.26}, {"member": "MgCl₂", "note": "[surface] + 2 NH₃ → [vacancy] + MgCl₂(NH₃)₂.", "r²SCAN+rVV10": 0.94, "HSE06-D3(BJ)": 1.09, "rev-vdW-DF2": 0.85, "RPBE": 0.1, "ωB97M-V": 1.03}, {"member": "MnCl₂", "note": "[surface] + 2 NH₃ → [vacancy] + MnCl₂(NH₃)₂.", "r²SCAN+rVV10": 0.78, "HSE06-D3(BJ)": 1.03, "rev-vdW-DF2": 0.5, "RPBE": -0.34, "ωB97M-V": 1.03}, {"member": "NiCl₂", "note": "[surface] + 2 NH₃ → [vacancy] + NiCl₂(NH₃)₂. In r²SCAN+rVV10 another spin of NiCl₂(NH₃)₂ lies within 0.3 eV, which the other methods didn't calculate and may prefer. The Ni ion's spin changes, on which methods differ much.", "r²SCAN+rVV10": 0.94, "HSE06-D3(BJ)": 1.04, "rev-vdW-DF2": 0.15, "RPBE": -0.45, "ωB97M-V": 1.16}], "agreement": {"margin": 0.03, "all methods but RPBE": {"on_each_member's_sign": {"agree": 4, "disagree": 1}, "on_each_pair's_order": {"agree": 3, "disagree": 6, "too_close_to_tell": 1}}, "all methods": {"on_each_member's_sign": {"agree": 1, "disagree": 4}, "on_each_pair's_order": {"agree": 3, "disagree": 6, "too_close_to_tell": 1}}, "HSE06-D3(BJ) against r²SCAN+rVV10": {"on_each_member's_sign": {"agree": 5, "disagree": 0}, "on_each_pair's_order": {"agree": 4, "disagree": 4, "too_close_to_tell": 2}, "mean_difference": 0.39, "mean_absolute_difference_as_percent_of_the_mean_size": 57.5, "mean_absolute_difference_in_changes_between_members_as_percent_of_their_mean_size": 126.9}, "rev-vdW-DF2 against r²SCAN+rVV10": {"on_each_member's_sign": {"agree": 4, "disagree": 1}, "on_each_pair's_order": {"agree": 8, "disagree": 1, "too_close_to_tell": 1}, "mean_difference": -0.446, "mean_absolute_difference_as_percent_of_the_mean_size": 65.8, "mean_absolute_difference_in_changes_between_members_as_percent_of_their_mean_size": 95.2}, "ωB97M-V against r²SCAN+rVV10": {"on_each_member's_sign": {"agree": 4, "disagree": 0}, "on_each_pair's_order": {"agree": 4, "disagree": 0, "too_close_to_tell": 2}, "mean_difference": 0.223, "mean_absolute_difference_as_percent_of_the_mean_size": 28.2, "mean_absolute_difference_in_changes_between_members_as_percent_of_their_mean_size": 50.7}, "RPBE against r²SCAN+rVV10": {"on_each_member's_sign": {"agree": 1, "disagree": 4}, "on_each_pair's_order": {"agree": 8, "disagree": 1, "too_close_to_tell": 1}, "mean_difference": -1.21, "mean_absolute_difference_as_percent_of_the_mean_size": 179.1, "mean_absolute_difference_in_changes_between_members_as_percent_of_their_mean_size": 84.4}}}, {"quantity": "the energy of the whole removal from the bulk crystal, in eV", "methods_and_checks": ["A model of a step in thermal atomic layer etching. Materials and reagents are varied systematically, so this pair needn't be a known or workable etch. Each value is the energy of its equation's right side less the left, so a large positive one is a very unfavourable step. What isn't in square brackets is a gas. Each gas is the one written molecule, though some would condense or form dimers, as those of Al and Ga do strongly. Plane-wave PAW DFT, with no zero-point terms. Learned potentials proposed the structures, r²SCAN+rVV10 converged them, and any other method is a single point on those. RPBE has no dispersion term, so can put a state that dispersion binds, as it does a large adsorbed molecule, far too high. This sort of step hasn't been checked against measurements on surfaces. With two or more ligands on the atom, one search alone can miss a far lower form. "], "members": [{"member": "CoCl₂", "note": "[Co's share of the crystal] + 2 NH₃ → CoCl₂(NH₃)₂. In r²SCAN+rVV10 another spin of CoCl₂(NH₃)₂ lies within 0.3 eV, which the other methods didn't calculate and may prefer.", "r²SCAN+rVV10": -0.05, "HSE06-D3(BJ)": 0.04, "rev-vdW-DF2": -0.15, "RPBE": -0.84, "ωB97M-V": 0.1}, {"member": "FeCl₂", "note": "[Fe's share of the crystal] + 2 NH₃ → FeCl₂(NH₃)₂. Its own record lists a doubt.", "r²SCAN+rVV10": -0.02, "HSE06-D3(BJ)": 0.17, "rev-vdW-DF2": -0.05, "RPBE": -0.77}, {"member": "MgCl₂", "note": "[Mg's share of the crystal] + 2 NH₃ → MgCl₂(NH₃)₂.", "r²SCAN+rVV10": 0.26, "HSE06-D3(BJ)": 0.4, "rev-vdW-DF2": 0.2, "RPBE": -0.35, "ωB97M-V": 0.34}, {"member": "MnCl₂", "note": "[Mn's share of the crystal] + 2 NH₃ → MnCl₂(NH₃)₂.", "r²SCAN+rVV10": 0.26, "HSE06-D3(BJ)": 0.43, "rev-vdW-DF2": 0.08, "RPBE": -0.54, "ωB97M-V": 0.41}, {"member": "NiCl₂", "note": "[Ni's share of the crystal] + 2 NH₃ → NiCl₂(NH₃)₂. In r²SCAN+rVV10 another spin of NiCl₂(NH₃)₂ lies within 0.3 eV, which the other methods didn't calculate and may prefer. The Ni ion's spin changes, on which methods differ much.", "r²SCAN+rVV10": 0.13, "HSE06-D3(BJ)": 0.3, "rev-vdW-DF2": -0.57, "RPBE": -0.96, "ωB97M-V": 0.32}], "agreement": {"margin": 0.03, "all methods but RPBE": {"on_each_member's_sign": {"agree": 2, "disagree": 3}, "on_each_pair's_order": {"agree": 5, "disagree": 3, "too_close_to_tell": 2}}, "all methods": {"on_each_member's_sign": {"agree": 0, "disagree": 5}, "on_each_pair's_order": {"agree": 5, "disagree": 3, "too_close_to_tell": 2}}, "HSE06-D3(BJ) against r²SCAN+rVV10": {"on_each_member's_sign": {"agree": 3, "disagree": 1, "too_close_to_tell": 1}, "on_each_pair's_order": {"agree": 8, "disagree": 0, "too_close_to_tell": 2}, "mean_difference": 0.152, "mean_absolute_difference_as_percent_of_the_mean_size": 105.6, "mean_absolute_difference_in_changes_between_members_as_percent_of_their_mean_size": 25.6}, "rev-vdW-DF2 against r²SCAN+rVV10": {"on_each_member's_sign": {"agree": 3, "disagree": 1, "too_close_to_tell": 1}, "on_each_pair's_order": {"agree": 6, "disagree": 2, "too_close_to_tell": 2}, "mean_difference": -0.214, "mean_absolute_difference_as_percent_of_the_mean_size": 148.6, "mean_absolute_difference_in_changes_between_members_as_percent_of_their_mean_size": 162.2}, "ωB97M-V against r²SCAN+rVV10": {"on_each_member's_sign": {"agree": 3, "disagree": 1}, "on_each_pair's_order": {"agree": 4, "disagree": 0, "too_close_to_tell": 2}, "mean_difference": 0.143, "mean_absolute_difference_as_percent_of_the_mean_size": 81.4, "mean_absolute_difference_in_changes_between_members_as_percent_of_their_mean_size": 31.1}, "RPBE against r²SCAN+rVV10": {"on_each_member's_sign": {"agree": 1, "disagree": 3, "too_close_to_tell": 1}, "on_each_pair's_order": {"agree": 6, "disagree": 2, "too_close_to_tell": 2}, "mean_difference": -0.808, "mean_absolute_difference_as_percent_of_the_mean_size": 561.1, "mean_absolute_difference_in_changes_between_members_as_percent_of_their_mean_size": 112.2}}}]}